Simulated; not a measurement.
{"formula": "FePd3Pt2", "space_group": "Cmmm", "property": "magnetic ground state among collinear orders", "method": {"name": "r²SCAN", "program": "dft", "known_error": "On metals of V to Ni other than oxides and halides in our tests, it told rightly whether a magnet has a net moment or is an antiferromagnet in 82 of 96, made strong magnets' net moments 14% too large on average, and gave moments to 13 of 22 that have no magnetic order. Its competing phases and elements may have used one too. Put on one zero, their energies agreed within 0.13 meV per atom in nine of ten, but about one magnetic run in fifty ended in another state."}, "notes": ["The moments are spins alone, and a site's is that within a sphere whose radius is about 0.4 of its atom's shortest bond.", "A label such as Pd1 counts that element's sites, in the structure's order.", "The values with spin–orbit coupling rest on a further run, with no atom moved and the spins started along c. All the others leave it out.", "Moments that are too large can reverse the polarisation's sign, as they do in iron.", "In our tests r²SCAN made most magnetic metals' net moments too large, a few by over half. A weak moment can be several times too large, and even a large one may not be real."], "caution": "Some of these results are doubtful; see the notes after them.", "structure": {"cell": {"a": 3.889, "b": 11.56, "c": 3.912}, "sites": [["Fe", "2a", 0, 0, 0], ["Pd", "2c", 0.5, 0, 0.5], ["Pd", "4i", 0, 0.338, 0], ["Pt", "4j", 0, 0.1633, 0.5]], "relaxed_in": "r²SCAN", "starting_structure": "a guess, made by putting other elements into another crystal's structure, and relaxing or resizing it with learned potentials"}, "values": {"magnetic_order": "ferromagnetic", "kind_of_order_is_decided_in_this_method": true, "net_moment_μB_per_formula_unit": 5.0, "magnetisation_T": 0.66, "site_moments_μB": {"Fe": 3.58, "Pd1": 0.3, "Pd2": 0.29, "Pt": 0.36}, "spin_polarisation_at_fermi_level_percent": -31, "with_spin_orbit": {"sizes_of_spin_moments_μB": {"Fe": 3.56, "Pd": 0.25, "Pt": 0.32}, "net_spin_moment_μB_per_formula_unit": 4.79}, "without_it_on_the_same_k_points": {"sizes_of_spin_moments_μB": {"Fe": 3.58, "Pd": 0.28, "Pt": 0.36}, "net_spin_moment_μB_per_formula_unit": 4.97}, "list_of_orders": [{"order": "parallel spins", "energy_meV_per_magnetic_atom": 0}, {"order": "spins opposed in none of the Fe–Fe pairs at 3.89 Å, none at 3.92 Å and half at 6.09 Å", "energy_meV_per_magnetic_atom": 23}, {"order": "spins opposed in none of the Fe–Fe pairs at 3.89 Å, none at 3.92 Å and all at 6.09 Å", "energy_meV_per_magnetic_atom": 66}, {"order": "spins opposed in none of the Fe–Fe pairs at 3.89 Å, all at 3.92 Å and none at 6.09 Å", "energy_meV_per_magnetic_atom": 73}, {"order": "spins opposed in all of the Fe–Fe pairs at 3.89 Å, none at 3.92 Å and half at 6.09 Å", "energy_meV_per_magnetic_atom": 91}]}, "ground_state": {"method": "r²SCAN", "program": "dft", "energy_above_hull_meV_per_atom": 0}, "notes_on_the_results": {"notes": ["By their coarse meshes of k-points, the list's energies can be several meV off.", "The polarisation is averaged over about 0.1 eV, and is negative since it favours the minority spin.", "This is the lowest state found from nine collinear starts. The list's distances and energies, per Fe, are from rougher runs with fewer k-points, on the structure relaxed from parallel spins. With the two compared states relaxed and with the full k-points, the best other state lies 23 meV per Fe higher. The best other state turns over less often than the simplest orders do, as with two layers up and two down, or unevenly, as with one spin in four. Against parallel spins, the lowest of the simplest lies at +70 meV per Fe with the full k-points. The list leaves out further states, from +80 up."]}}